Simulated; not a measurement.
{"title": "Ordered monolayers of R–SH (R = undec-10-enyl) on bare monoclinic ZrO₂(-111)", "method": "Plane-wave PAW DFT in VASP 6.6.1, at 0 K with no vibrations. rev-vdW-DF2 relaxed the structures, and r²SCAN+rVV10, optB88-vdW and BEEF-vdW are single points on those. The three vdW-DFs use VASP's recommended PAW datasets at 500 eV, and r²SCAN+rVV10 harder ones at 600 eV. The single points have real-space projectors, a dipole correction and on a metal a finer mesh of k-points than the relaxations. Smearing is Gaussian, of 0.15 eV on a metal and otherwise 0.03, and energies are extrapolated to none. At each density, rigid molecules with extended chains were packed from random starts, the learned potential PET-MAD-S with D3 relaxed and varied the best of those, and DFT relaxed the lowest few. The free molecule is the lowest of up to four conformers, with its chain extended. A second search on the potential began from the lowest arrangements of the heads and their protons that it had found with ethyl tails.", "known_errors": "This kind of calculation missed our marks against measured monolayers, each of which was compared at its measured density, or else at the one with the lowest energy per molecule. For 33 layers the change of work function was off by 0.5 to 0.6 eV (69 to 87%, by the functional), mostly too negative, which is about as poor as guessing one value. Only 8 of those were measured from a clean face, and there rev-vdW-DF2 was off by 0.4 eV (56%). The tilts of 22 were off by 23° (109%), mostly too large. The thicknesses of 13 were off by 18%, and the densities of 18 by 19%, both mostly too small. The energies are unchecked. A second, harder search of 55 random layers found a packing over 0.1 eV lower for 3 of them, by up to 0.3 eV (16%). It moved their changes of work function, which depend strongly on the packing, by about 0.14 eV (12%) on average, and by up to 1.6 eV. Finer k-points moved 16 layers' energies by at most 0.02 eV (0.3% on average). The layer is a perfect crystal with at most three molecules in its cell, on a flat face. So small a cell can space the heads unevenly, which overstates a layer's crowding. A real layer has disordered chains, domains and pinholes, and may rebuild the face, as thiolates do on Cu, Ag and Au by binding adatoms. The search started from the stated form of the head, with acidic protons free to move, so another form may be lower. No barrier to forming the layer, or to its falling apart, was calculated. The energies leave out the entropy that a gas loses on binding, and any solvent, so they don't by themselves say which density forms. ", "face": {"name": "bare monoclinic ZrO₂(-111)", "made": "The slab was cut from the bulk crystal, with 3 trilayers, of which the lowest is held. Its back is bare and relaxed. It keeps the lattice constants of r²SCAN+rVV10, and was relaxed again in each layer's own cell."}, "molecule": {"formula": "C₁₁H₂₂S", "smiles": "SCCCCCCCCCC=C", "R": "undec-10-enyl"}, "equation": "R–SH → RS* + H*", "notation": "* marks what is on the face, and a negative energy is downhill from the clean face and the gas. The H* is on one of the face's anions. A tilt is from the face's normal, and the thickness runs from the clean face's highest atom to each molecule's highest, both other than H, and is averaged over the cell's molecules. The change of work function is that of the vacuum level over the face, against that under the slab. It leaves out band bending.", "layers": [{"molecules_per_nm²": 4.51, "area_per_molecule_Å²": 22.2, "molecules_in_the_cell": 2, "k_points": "3×3", "energy_of_the_equation_per_molecule_eV": {"rev-vdW-DF2": -1.87, "r²SCAN+rVV10": -2.04, "optB88-vdW": -2.29, "BEEF-vdW": -1.15}, "energy_per_area_in_rev-vdW-DF2_eV_per_nm²": -8.4, "change_of_work_function_eV": {"rev-vdW-DF2": -0.35, "r²SCAN+rVV10": -0.29, "optB88-vdW": -0.35, "BEEF-vdW": -0.29}, "tilt_of_each_tail_degrees": [42, 41], "thickness_Å": 11.7, "gauche_bonds_within_the_cell's_tails": 0, "each_molecule's_bonds_to_the_face_Å": ["S–Zr 2.61", "S–Zr 2.94"], "packings_relaxed_with_the_potential": 462, "DFT's_other_packings_above_it_eV_per_molecule": [0.0, 0.19], "notes_on_the_results": {"doubts": ["Protons moved as it relaxed. In each cell the molecules have given 1 to the face, where by the equation they give 2. The values are of the relaxed structure."]}}, {"molecules_per_nm²": 2.25, "area_per_molecule_Å²": 44.3, "molecules_in_the_cell": 1, "k_points": "3×3", "energy_of_the_equation_per_molecule_eV": {"rev-vdW-DF2": -2.29, "r²SCAN+rVV10": -2.52, "optB88-vdW": -2.68, "BEEF-vdW": -1.63}, "energy_per_area_in_rev-vdW-DF2_eV_per_nm²": -5.2, "change_of_work_function_eV": {"rev-vdW-DF2": -0.67, "r²SCAN+rVV10": -0.63, "optB88-vdW": -0.66, "BEEF-vdW": -0.6}, "tilt_of_each_tail_degrees": [68], "thickness_Å": 6.2, "gauche_bonds_within_the_cell's_tails": 0, "each_molecule's_bonds_to_the_face_Å": ["S–Zr 2.65, S–Zr 2.87"], "packings_relaxed_with_the_potential": 230, "DFT's_other_packings_above_it_eV_per_molecule": [0.15, 0.2]}], "between_the_densities": {"molecules_per_nm²_with_the_lowest_energy_per_molecule": {"rev-vdW-DF2": 2.25, "r²SCAN+rVV10": 2.25, "optB88-vdW": 2.25, "BEEF-vdW": 2.25}, "one_density_is_within_0.05_eV_of_the_lowest_in_every_method": true, "energy_of_each_added_molecule_eV": {"from 2.25 to 4.51 per nm²": {"rev-vdW-DF2": -1.5, "r²SCAN+rVV10": -1.6, "optB88-vdW": -1.9, "BEEF-vdW": -0.7}}, "note": "An added molecule's energy is a small difference between two layers, which magnifies their errors several times."}, "structure_of_one_layer": {"molecules_per_nm²": 4.51, "cell_Å": [[6.32, 3.705, 0.0], [-5.65, 3.705, 0.0], [0.0, 0.0, 42.0]], "atoms_Å": ["O -3.97 3.23 1.00 held", "O 5.03 4.15 1.45 held", "O -1.21 4.24 1.54 held", "Zr -2.44 2.35 1.90 held", "O 2.58 4.36 1.93 held", "Zr 3.83 2.60 2.15 held", "Zr 0.66 3.83 2.43 held", "O 1.80 2.03 2.14 held", "Zr 0.59 0.35 2.43 held", "O 0.23 5.85 2.95 held", "O -0.56 2.26 3.15 held", "O -3.38 3.10 3.50 held", "O 3.76 2.94 4.15", "O 1.04 3.90 4.52", "O 0.25 0.31 4.74", "Zr -0.10 5.77 5.06", "O -1.39 4.17 5.29", "Zr -0.27 2.30 5.34", "Zr -3.37 3.56 5.52", "O -2.23 1.72 5.57", "Zr 2.79 3.86 5.78", "O 1.80 1.86 6.11", "O 1.65 5.69 6.30", "O 4.58 3.01 6.65", "O -0.26 2.66 7.40", "O -3.04 3.61 7.72", "O 2.45 3.73 7.89", "Zr 1.49 1.75 8.28", "O 0.27 0.13 8.74", "Zr 2.06 5.70 8.55", "Zr 4.54 3.28 8.63", "O 0.04 5.14 8.70", "Zr -1.27 3.58 8.99", "O -2.23 1.58 9.20", "O -2.36 5.47 9.36", "O 0.47 2.67 9.95", "S -4.41 1.61 11.13", "C -5.84 2.62 11.63", "C -5.96 2.74 13.14", "C -6.84 3.93 13.53", "C -6.96 4.11 15.03", "C -7.74 5.37 15.40", "C -7.90 5.56 16.90", "C -8.63 6.86 17.26", "C -8.81 7.09 18.76", "C -9.44 8.45 19.05", "C -9.51 8.82 20.50", "C -10.53 9.46 21.09", "H -5.71 3.62 11.19", "H -6.76 2.18 11.21", "H -6.35 1.80 13.56", "H -4.95 2.88 13.58", "H -6.41 4.84 13.08", "H -7.84 3.83 13.07", "H -7.44 3.22 15.48", "H -5.95 4.16 15.48", "H -8.74 5.33 14.92", "H -7.24 6.25 14.96", "H -8.44 4.70 17.34", "H -6.90 5.56 17.38", "H -8.07 7.71 16.82", "H -9.62 6.87 16.76", "H -7.82 7.03 19.26", "H -9.42 6.28 19.20", "H -8.84 9.22 18.52", "H -10.45 8.50 18.60", "H -8.63 8.57 21.10", "H -11.43 9.74 20.54", "H -10.50 9.73 22.14", "S -1.76 3.73 11.89", "C -2.97 5.04 12.35", "C -3.14 5.20 13.87", "C -4.01 6.41 14.25", "C -4.16 6.58 15.76", "C -4.93 7.84 16.18", "C -5.08 8.00 17.70", "C -5.79 9.29 18.11", "C -5.95 9.47 19.62", "C -6.64 10.79 19.99", "C -6.67 11.06 21.47", "C -7.72 11.56 22.13", "H -2.60 5.97 11.90", "H -3.93 4.81 11.86", "H -3.57 4.27 14.30", "H -2.14 5.31 14.33", "H -3.57 7.32 13.81", "H -5.01 6.31 13.78", "H -4.65 5.69 16.19", "H -3.15 6.61 16.23", "H -5.93 7.83 15.71", "H -4.42 8.73 15.77", "H -5.63 7.13 18.11", "H -4.09 7.97 18.18", "H -5.24 10.16 17.70", "H -6.79 9.32 17.63", "H -4.95 9.44 20.10", "H -6.51 8.62 20.05", "H -6.08 11.61 19.49", "H -7.66 10.82 19.59", "H -5.74 10.85 22.01", "H -8.66 11.78 21.63", "H -7.67 11.76 23.20", "H 0.98 3.34 10.49", "H -2.71 2.71 11.77"]}, "run_times": ["rev-vdW-DF2 relaxation of a molecule in VASP, with the learned potential PET-MAD-S choosing the steps, 4 runs (34 atoms): 273 to 756 s each on 32 vCPUs (AMD EPYC).", "single points of a molecule in VASP, in rev-vdW-DF2, optB88-vdW, BEEF-vdW (34 atoms): 406 s on 32 vCPUs (AMD EPYC).", "single points of a molecule in VASP, in r²SCAN+rVV10 (34 atoms): 473 s on 32 vCPUs (Intel Xeon).", "search over packings with the learned potential PET-MAD-S and D3, 6 runs (54 to 104 atoms): 381 to 1,702 s each on 32 vCPUs (AMD EPYC).", "rev-vdW-DF2 relaxation in VASP, with the learned potential PET-MAD-S choosing the steps, 6 runs (70 to 104 atoms): 450 to 1,093 s each on 32 vCPUs (AMD EPYC, Intel Xeon).", "rev-vdW-DF2 relaxation in VASP, with the learned potential PET-MAD-S choosing the steps, 3 runs (36 atoms): 517 to 915 s each on 16 vCPUs (AMD EPYC, Intel Xeon).", "single points in VASP, in rev-vdW-DF2, optB88-vdW, BEEF-vdW, 2 runs (70 to 104 atoms): 368 to 531 s each on 32 vCPUs (AMD EPYC, Intel Xeon).", "single points in VASP, in r²SCAN+rVV10, 3 runs (36 to 104 atoms): 807 to 1,179 s each on 32 vCPUs (AMD EPYC, Intel Xeon).", "single points in VASP, in rev-vdW-DF2, with spin, 2 runs (70 to 104 atoms): 605 to 625 s each on 32 vCPUs (AMD EPYC).", "single points in VASP, in rev-vdW-DF2, optB88-vdW, BEEF-vdW (36 atoms): 1,138 s on 16 vCPUs (AMD EPYC).", "search over packings with the learned potential PET-MAD-S and D3, 6 runs (45 to 70 atoms): 152 to 469 s each on 16 vCPUs (AMD EPYC, Intel Xeon)."]}